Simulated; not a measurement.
{"material": "Fm-3m TmN(100) on R-3 CaPdF₆(12-32)", "family": "junctions of semiconductors and insulators", "design": {"substrate": "CaPdF6", "film": "TmN", "fit": 1}, "method": "One abrupt interface between two stoichiometric slabs in vacuum, at 0 K, with the film strained to the substrate. Indices are on the axes of each space group's standard setting. Each crystal was relaxed beforehand in r²SCAN+rVV10 in VASP. The learned potential PET-MAD ranked its faces and endings, and with D3 chose the arrangement, and but for magnetic metals and some other magnets set the film's thinning and inner displacements and each slab's far face, which DFT holds as they are. r²SCAN+rVV10 in our DFT code (PAW, 480 eV, dipole correction) relaxed up to 6 Å on each side of the interface, and the same atoms of each slab alone, for up to three pairs of endings. The values are those of the pair with the highest work of separation less the cost of its two cuts, which is the potential's less what the bare slabs gain in DFT. Band edges are those of the unstrained bulk crystals in HSE06, plus any spin–orbit shift from r²SCAN in VASP, lined up by the atoms' potentials in each slab's middle, and followed to the interface along any field there.", "check_against_measurements": {"summary": "The valence offsets were compared with published measurements on 103 pairs, whatever face was measured, and the conduction offsets on 40, many of them derived from measured gaps. They were 0.91 and 0.93 eV off (root mean square). Half of the valence offsets were within 0.38 eV, but 19 missed by over 1 eV, and the worst by 3.9 eV. Sorted afterwards, those with a face that is said to be made neutral by a partly filled plane, or with a warning of a field, did no better than predicting no change, and those with a gap of over 6 eV were about 1.2 eV off. The work and the dipole are unchecked. About a fifth of the library was added after this comparison: most of its magnets, ordered alloys and semimetals, every crystal of over 24 atoms, and those with Pr, Nd or a noble gas.", "properties": {"valence offset": {"bar": "missed, with a mean error in a change of 0.92 eV, against a bar of 0.35 and 1.76 for predicting no change", "least_change_taken_as_resolved": "0.95 eV"}, "conduction offset": {"bar": "missed, with a mean error in a change of 0.70 eV, against a bar of 0.35 and 1.42 for predicting no change", "least_change_taken_as_resolved": "0.95 eV"}}}, "known_limit": "Where our DFT code holds a lanthanide's 4f shell in the core, it uses pslibrary's PAW files with an added f projector. That projector was set by agreement with VASP, so a repeat in VASP isn't wholly independent. Our DFT code often warns that a k-mesh, which is shifted off Γ, lacks the crystal's symmetry. For 107 bulk crystals with that warning, the HSE06 gaps were within 0.1 eV of VASP's. Its effect on the slabs is untested.", "warnings": ["The 4f electrons of Tm are held in the core, as for a trivalent atom, by pslibrary's PAW files with an added f projector that was set by agreement with VASP.", "Nothing tests how far the two crystals would react in time, or whether this interface could be grown. Other faces, endings or oxygen contents can give very different values."], "caution": "Some of these results are doubtful; see the notes after them.", "substrate": {"formula": "CaPdF6", "space_group": "R-3", "lattice_lengths_A": [5.058, 5.058, 14.7], "face": "(12-32)", "cells_in_the_ending": 1, "outer_planes_before_relaxing": "F₂, F at 0.4 Å, CaPd at 1.2 Å, F₂ at 1.7 Å (the cut goes through a plane of F₂, and leaves it partly filled, with F)", "on_the_relaxed_bare_face": "each element's outermost atom lies at a depth of 0.0 Å for F, 1.5 Å for Pd and 2.0 Å for Ca", "hse06_gap_eV": 4.43, "r2scan_rvv10_gap_without_spin_orbit_coupling_eV": 2.65, "spin_orbit_coupling_included": true, "bare_ionisation_energy_eV": 10.36, "bare_electron_affinity_eV": 5.93}, "film": {"formula": "TmN", "space_group": "Fm-3m", "lattice_lengths_A": [4.776, 4.776, 4.776], "face": "(100)", "cells_in_the_ending": 1, "outer_planes_before_relaxing": "TmN, TmN at 2.4 Å", "on_the_relaxed_bare_face": "each element's outermost atom lies at a depth of 0.0 Å for Tm and 0.0 Å for N", "note": "The lattice lengths are the unstrained crystal's, and the bare levels the strained film's.", "hse06_gap_eV": 0.94, "r2scan_rvv10_gap_without_spin_orbit_coupling_eV": 0.48, "spin_orbit_coupling_included": true, "bare_ionisation_energy_eV": 3.82, "bare_electron_affinity_eV": 2.89}, "fit": "6 cells of TmN(100) on 1 of CaPdF₆(12-32), with [03-1] along [2-201], in 67.2 Å² and 216 atoms; the film is strained by +3.0% and −4.6% in the plane and +0.6% along its normal", "values": {"valence_offset_eV": 3.55, "conduction_offset_eV": 0.05, "work_of_separation_J_per_m2": 2.12, "shortest_distance_across_A": 2.12, "interface_dipole_eV": -2.99, "alignment": "between types I and II, as the two conduction edges are nearly level"}, "standard_errors": {"valence_offset_eV": 0.2, "conduction_offset_eV": 0.2, "interface_dipole_eV": 0.2}, "definitions": {"valence_offset_eV": "The film's valence edge less the substrate's.", "conduction_offset_eV": "The film's conduction edge less the substrate's.", "work_of_separation_J_per_m2": "The energy to part the interface into two relaxed slabs, with the film still strained.", "shortest_distance_across_A": "The shortest distance between an atom of the substrate and one of the film.", "interface_dipole_eV": "How far joining raises the film's levels against the substrate's, from where a common vacuum level puts them.", "standard_errors": "Rough allowances for tied endings, a field in a slab, charge in r²SCAN's bands or a semimetal's gap on the k-mesh. They aren't statistical, and leave out the method's own error."}, "search": ["the learned potential PET-MAD, with D3's dispersion, relaxed 32 placings, and has a work of separation of 2.86 J/m² for this one", "CaPdF₆ ends, before relaxing and in one cell of its face, in F₂, F at 0.4 Å, CaPd at 1.2 Å, F₂ at 1.7 Å (the cut goes through a plane of F₂, and leaves it partly filled, with F)", "TmN ends, before relaxing and in one cell of its face, in TmN, TmN at 2.4 Å", "the potential has no spin, and was given Y in place of Tm"], "other_endings": [], "bonding": "shortest distance across 2.12 Å (Tm–F, the film's atom first); contacts within 1.17 times their covalent radii and 0.7 Å of both atoms' shortest: Tm–F 16.4 per nm² at 2.12–2.40 Å", "structure": {"cell_A": [[7.624, 0.0, 0.0], [2.444, 8.817, 0.0], [0.0, 0.0, 57.6]], "symbols": "F F F Ca Pd F F F F F F Ca Pd F F F F F F Ca Pd F F F F F F Ca Pd F F F F F F Ca Pd F F F F F F Ca Pd F F F F F F Ca Pd F F F F F F Ca Pd F F F F F F Ca Pd F F F F F F Ca Pd F F F F F F Ca Pd F F F F F F Ca Pd F F F Tm N Tm N Tm N Tm N Tm N Tm N Tm N Tm N Tm N Tm N Tm N Tm N Tm N Tm N Tm N Tm N Tm N Tm N Tm N Tm N Tm N Tm N Tm N Tm N Tm N Tm N Tm N Tm N Tm N Tm N Tm N Tm N Tm N Tm N Tm N Tm N Tm N Tm N Tm N Tm N Tm N Tm N Tm N Tm N Tm N Tm N Tm N Tm N Tm N Tm N Tm N Tm N Tm N Tm N Tm N Tm N Tm N Tm N Tm N Tm N", "substrate_atoms": 96, "positions_from_the_learned_potential_A": [[2.48, 6.08, 6.98], [9.38, 8.66, 7.86], [7.56, 6.61, 7.85], [5.76, 7.08, 9.07], [9.35, 6.85, 8.52], [3.9, 0.4, 8.69], [3.07, 3.01, 9.36], [1.29, 1.03, 9.34], [3.52, 7.06, 9.19], [1.68, 5.16, 9.43], [8.55, 7.7, 10.07], [6.76, 1.02, 9.97], [3.0, 1.31, 10.15], [7.08, 3.24, 10.4], [6.79, 5.91, 10.59], [4.64, 4.48, 10.83], [4.74, 1.55, 10.91], [5.36, 8.34, 11.0], [2.14, 2.19, 11.6], [2.47, 4.45, 11.49], [6.35, 4.44, 11.71], [2.81, 6.66, 12.03], [7.5, 0.53, 12.07], [7.87, 7.66, 12.51], [8.07, 4.51, 12.53], [5.91, 2.98, 12.84], [5.61, 5.67, 12.97], [5.8, 7.89, 13.27], [9.61, 7.89, 13.27], [3.7, 1.28, 13.64], [3.24, 3.98, 13.72], [1.19, 2.28, 14.06], [3.7, 8.1, 14.1], [9.28, 6.4, 14.43], [6.37, 0.28, 14.52], [6.71, 2.49, 14.88], [2.9, 2.49, 14.88], [7.05, 4.7, 15.25], [6.59, 7.4, 15.34], [4.54, 5.7, 15.67], [4.61, 2.7, 15.71], [2.56, 1.01, 16.05], [2.1, 3.7, 16.13], [2.44, 5.92, 16.5], [6.26, 5.92, 16.5], [2.79, 8.13, 16.87], [7.5, 2.0, 16.95], [5.46, 0.31, 17.29], [7.97, 6.13, 17.33], [5.92, 4.43, 17.66], [5.46, 7.13, 17.75], [3.36, 0.52, 18.12], [7.17, 0.52, 18.12], [3.7, 2.73, 18.48], [3.24, 5.43, 18.57], [1.19, 3.73, 18.9], [1.26, 0.73, 18.94], [9.28, 7.85, 19.28], [6.37, 1.73, 19.36], [6.71, 3.94, 19.73], [2.9, 3.94, 19.73], [7.05, 6.15, 20.1], [4.15, 0.03, 20.18], [4.54, 7.15, 20.52], [4.61, 4.15, 20.56], [2.56, 2.46, 20.89], [2.1, 5.15, 20.98], [2.47, 7.38, 21.34], [6.24, 7.33, 21.33], [0.46, 0.84, 21.58], [7.73, 3.65, 22.04], [5.78, 1.88, 22.14], [7.97, 7.38, 22.27], [5.9, 5.76, 22.39], [5.45, 8.65, 22.54], [3.67, 2.04, 22.69], [7.48, 1.97, 22.99], [4.33, 3.8, 23.77], [3.41, 7.02, 23.32], [1.94, 4.99, 24.4], [1.62, 1.95, 23.8], [7.16, 0.36, 23.98], [6.93, 3.08, 24.48], [7.42, 5.25, 23.98], [3.83, 5.19, 24.96], [6.33, 7.17, 24.49], [3.88, 1.04, 24.7], [5.27, 8.55, 26.75], [5.67, 5.08, 25.89], [3.6, 3.67, 26.77], [3.46, 6.76, 26.14], [4.2, 8.54, 24.7], [7.45, 8.45, 25.45], [0.44, 0.53, 26.59], [8.29, 6.8, 26.25], [5.53, 1.12, 26.68], [4.75, 2.53, 50.62], [4.14, 0.33, 50.56], [4.14, 0.33, 48.18], [4.74, 2.54, 48.2], [4.75, 2.54, 45.68], [4.14, 0.33, 45.68], [4.14, 0.33, 43.28], [4.75, 2.54, 43.28], [4.75, 2.54, 40.87], [4.14, 0.33, 40.87], [4.14, 0.33, 38.47], [4.75, 2.54, 38.47], [4.75, 2.54, 36.07], [4.14, 0.33, 36.07], [4.14, 0.33, 33.67], [4.75, 2.54, 33.67], [4.77, 2.54, 31.12], [4.14, 0.32, 31.27], [4.14, 0.34, 28.47], [4.84, 2.55, 28.9], [7.7, 4.0, 50.62], [7.08, 1.8, 50.56], [7.09, 1.8, 48.18], [7.69, 4.01, 48.2], [7.7, 4.01, 45.68], [7.09, 1.8, 45.68], [7.09, 1.8, 43.28], [7.7, 4.01, 43.28], [7.7, 4.01, 40.87], [7.09, 1.8, 40.87], [7.09, 1.8, 38.47], [7.7, 4.01, 38.47], [7.7, 4.01, 36.07], [7.09, 1.8, 36.07], [7.09, 1.8, 33.67], [7.7, 4.01, 33.67], [7.66, 4.0, 31.02], [7.09, 1.81, 31.34], [7.1, 1.71, 28.25], [7.72, 3.97, 28.65], [3.02, 5.47, 50.62], [2.41, 3.27, 50.56], [2.41, 3.27, 48.18], [3.02, 5.48, 48.2], [3.02, 5.48, 45.68], [2.41, 3.27, 45.68], [2.41, 3.27, 43.28], [3.02, 5.48, 43.28], [3.02, 5.48, 40.87], [2.41, 3.27, 40.87], [2.41, 3.27, 38.47], [3.02, 5.48, 38.47], [3.02, 5.48, 36.07], [2.41, 3.27, 36.07], [2.41, 3.27, 33.67], [3.02, 5.48, 33.67], [3.04, 5.5, 31.08], [2.4, 3.29, 31.23], [2.43, 3.29, 28.56], [3.01, 5.55, 28.83], [5.97, 6.94, 50.62], [5.36, 4.74, 50.56], [5.36, 4.74, 48.18], [5.97, 6.95, 48.2], [5.97, 6.95, 45.68], [5.36, 4.74, 45.68], [5.36, 4.74, 43.28], [5.97, 6.95, 43.28], [5.97, 6.95, 40.87], [5.36, 4.74, 40.87], [5.36, 4.74, 38.47], [5.97, 6.95, 38.47], [5.97, 6.95, 36.07], [5.36, 4.74, 36.07], [5.36, 4.74, 33.67], [5.97, 6.95, 33.67], [5.96, 6.93, 31.06], [5.36, 4.74, 31.35], [5.28, 4.71, 28.15], [6.02, 6.85, 28.8], [8.92, 8.41, 50.62], [8.31, 6.21, 50.56], [8.31, 6.21, 48.18], [8.91, 8.42, 48.2], [8.92, 8.42, 45.68], [8.31, 6.21, 45.68], [8.31, 6.21, 43.28], [8.92, 8.42, 43.28], [8.92, 8.42, 40.87], [8.31, 6.21, 40.87], [8.31, 6.21, 38.47], [8.92, 8.42, 38.47], [8.92, 8.42, 36.07], [8.31, 6.21, 36.07], [8.31, 6.21, 33.67], [8.92, 8.42, 33.67], [8.93, 8.41, 31.1], [8.3, 6.19, 31.27], [8.31, 6.23, 28.44], [8.94, 8.39, 28.87], [1.8, 1.06, 50.62], [3.63, 7.68, 50.56], [3.64, 7.68, 48.18], [1.79, 1.07, 48.2], [1.8, 1.07, 45.68], [3.63, 7.68, 45.68], [3.63, 7.68, 43.28], [1.8, 1.07, 43.28], [1.8, 1.07, 40.87], [3.63, 7.68, 40.87], [3.63, 7.68, 38.47], [1.8, 1.07, 38.47], [1.8, 1.07, 36.07], [3.63, 7.68, 36.07], [3.63, 7.68, 33.67], [1.8, 1.07, 33.67], [1.79, 1.06, 31.13], [3.64, 7.68, 31.35], [3.64, 7.76, 28.2], [1.83, 1.11, 28.91]], "relaxed_positions_A": [[2.48, 6.08, 6.98], [9.38, 8.66, 7.86], [7.56, 6.61, 7.85], [5.76, 7.08, 9.07], [9.35, 6.85, 8.52], [3.9, 0.4, 8.69], [3.07, 3.01, 9.36], [1.29, 1.03, 9.34], [3.52, 7.06, 9.19], [1.68, 5.16, 9.43], [8.55, 7.7, 10.07], [6.76, 1.02, 9.97], [3.0, 1.31, 10.15], [7.08, 3.24, 10.4], [6.79, 5.91, 10.59], [4.64, 4.48, 10.83], [4.74, 1.55, 10.91], [5.36, 8.34, 11.0], [2.14, 2.19, 11.6], [2.47, 4.45, 11.49], [6.35, 4.44, 11.71], [2.81, 6.66, 12.03], [7.5, 0.53, 12.07], [7.87, 7.66, 12.51], [8.07, 4.51, 12.53], [5.91, 2.98, 12.84], [5.61, 5.67, 12.97], [5.8, 7.89, 13.27], [9.61, 7.89, 13.27], [3.7, 1.28, 13.64], [3.24, 3.98, 13.72], [1.19, 2.28, 14.06], [3.7, 8.1, 14.1], [9.28, 6.4, 14.43], [6.37, 0.28, 14.52], [6.71, 2.49, 14.88], [2.9, 2.49, 14.88], [7.05, 4.7, 15.25], [6.59, 7.4, 15.34], [4.54, 5.7, 15.67], [4.61, 2.7, 15.71], [2.56, 1.01, 16.05], [2.1, 3.7, 16.13], [2.44, 5.92, 16.5], [6.26, 5.92, 16.5], [2.79, 8.13, 16.87], [7.5, 2.0, 16.95], [5.46, 0.31, 17.29], [7.97, 6.13, 17.33], [5.92, 4.43, 17.66], [5.46, 7.13, 17.75], [3.36, 0.52, 18.12], [7.17, 0.52, 18.12], [3.7, 2.73, 18.48], [3.24, 5.43, 18.57], [1.19, 3.73, 18.9], [1.26, 0.73, 18.94], [9.28, 7.85, 19.28], [6.37, 1.73, 19.36], [6.71, 3.94, 19.73], [2.9, 3.94, 19.73], [7.05, 6.15, 20.1], [4.15, 0.03, 20.18], [4.54, 7.15, 20.52], [4.61, 4.15, 20.56], [2.56, 2.46, 20.89], [2.1, 5.15, 20.98], [2.47, 7.38, 21.39], [6.24, 7.36, 21.34], [0.36, 0.82, 21.59], [7.66, 3.62, 21.94], [5.66, 1.91, 22.12], [7.95, 7.47, 22.24], [5.93, 5.8, 22.41], [5.47, 8.7, 22.51], [3.6, 2.12, 22.81], [7.37, 1.97, 22.98], [4.27, 3.91, 23.81], [3.41, 7.17, 23.31], [1.86, 5.12, 24.3], [1.52, 1.93, 23.81], [6.97, 0.42, 24.06], [6.82, 3.1, 24.44], [7.29, 5.28, 24.22], [3.72, 5.26, 25.05], [6.21, 7.21, 24.49], [3.83, 1.05, 24.76], [5.24, 8.51, 26.82], [5.58, 5.12, 26.0], [3.65, 3.56, 26.85], [3.3, 6.84, 26.2], [4.1, 8.59, 24.8], [7.38, 8.41, 25.49], [0.42, 0.56, 26.65], [8.14, 6.68, 26.25], [5.51, 1.04, 26.77], [4.74, 2.5, 50.35], [4.12, 0.3, 50.28], [4.13, 0.3, 47.91], [4.73, 2.51, 47.92], [4.74, 2.5, 45.41], [4.12, 0.3, 45.41], [4.12, 0.3, 43.0], [4.74, 2.5, 43.0], [4.74, 2.5, 40.6], [4.12, 0.3, 40.6], [4.12, 0.3, 38.2], [4.74, 2.5, 38.2], [4.74, 2.5, 35.8], [4.12, 0.3, 35.8], [4.12, 0.3, 33.39], [4.74, 2.5, 33.39], [4.74, 2.5, 30.99], [4.14, 0.29, 31.04], [4.12, 0.31, 28.46], [4.87, 2.5, 28.83], [7.68, 3.97, 50.35], [7.07, 1.77, 50.28], [7.08, 1.76, 47.91], [7.68, 3.98, 47.92], [7.68, 3.97, 45.41], [7.07, 1.77, 45.41], [7.07, 1.77, 43.0], [7.68, 3.97, 43.0], [7.68, 3.97, 40.6], [7.07, 1.77, 40.6], [7.07, 1.77, 38.2], [7.68, 3.97, 38.2], [7.68, 3.97, 35.8], [7.07, 1.77, 35.8], [7.07, 1.77, 33.39], [7.68, 3.97, 33.39], [7.64, 3.97, 30.89], [7.09, 1.77, 31.08], [7.09, 1.67, 28.27], [7.73, 3.94, 28.57], [3.01, 5.44, 50.35], [2.4, 3.24, 50.28], [2.4, 3.23, 47.91], [3.0, 5.44, 47.92], [3.01, 5.44, 45.41], [2.4, 3.24, 45.41], [2.4, 3.24, 43.0], [3.01, 5.44, 43.0], [3.01, 5.44, 40.6], [2.4, 3.24, 40.6], [2.4, 3.24, 38.2], [3.01, 5.44, 38.2], [3.01, 5.44, 35.8], [2.4, 3.24, 35.8], [2.4, 3.24, 33.39], [3.01, 5.44, 33.39], [3.01, 5.47, 30.95], [2.41, 3.26, 31.02], [2.39, 3.29, 28.53], [3.01, 5.52, 28.73], [5.96, 6.91, 50.35], [5.34, 4.71, 50.28], [5.35, 4.7, 47.91], [5.95, 6.91, 47.92], [5.96, 6.91, 45.41], [5.35, 4.71, 45.41], [5.35, 4.71, 43.0], [5.96, 6.91, 43.0], [5.96, 6.91, 40.6], [5.35, 4.71, 40.6], [5.35, 4.71, 38.2], [5.96, 6.91, 38.2], [5.96, 6.91, 35.8], [5.35, 4.71, 35.8], [5.35, 4.71, 33.39], [5.96, 6.91, 33.39], [5.94, 6.9, 30.93], [5.36, 4.7, 31.09], [5.26, 4.67, 28.18], [6.02, 6.82, 28.72], [8.91, 8.38, 50.35], [8.29, 6.18, 50.28], [8.3, 6.17, 47.91], [8.9, 8.38, 47.92], [8.91, 8.38, 45.41], [8.29, 6.18, 45.41], [8.29, 6.18, 43.0], [8.91, 8.38, 43.0], [8.91, 8.38, 40.6], [8.29, 6.18, 40.6], [8.29, 6.18, 38.2], [8.91, 8.38, 38.2], [8.91, 8.38, 35.8], [8.29, 6.18, 35.8], [8.29, 6.18, 33.39], [8.91, 8.38, 33.39], [8.91, 8.38, 30.97], [8.3, 6.16, 31.03], [8.29, 6.2, 28.41], [8.95, 8.33, 28.79], [1.79, 1.03, 50.35], [3.62, 7.64, 50.28], [3.62, 7.64, 47.91], [1.78, 1.04, 47.92], [1.79, 1.03, 45.41], [3.62, 7.65, 45.41], [3.62, 7.65, 43.0], [1.79, 1.03, 43.0], [1.79, 1.03, 40.6], [3.62, 7.65, 40.6], [3.62, 7.65, 38.2], [1.79, 1.03, 38.2], [1.79, 1.03, 35.8], [3.62, 7.65, 35.8], [3.62, 7.65, 33.39], [1.79, 1.03, 33.39], [1.78, 1.03, 30.99], [3.64, 7.66, 31.09], [3.63, 7.74, 28.22], [1.85, 1.11, 28.83]], "largest_force_eV_per_A": 0.027}, "notes_on_the_results": {"warnings": ["CaPdF₆'s bare levels, and so the dipole, are those of its partly filled plane, and may be far from a real surface's. So may the line-up, where the crystals hardly bond.", "The slab of TmN carries a field, by which its levels are put 0.28 eV higher at the interface than in its middle. The values are less sure for that.", "In r²SCAN's narrower gaps the two crystals' bands overlap, so charge that passes between them may make the offsets too small.", "The joined cell has rearranged, moving an atom of F in CaPdF₆ by 2.6 Å, and another search could end elsewhere.", "The crystals have begun to react or mix, and the values include that. These atoms have lost at least half of their shortest bonds to their own crystal, and are bonded to the other: 2 F of CaPdF₆ (from Pd to Tm)."]}, "run_times": ["structure search with the learned potential PET-MAD and D3 (216 atoms): 842 s on 16 vCPUs (AMD EPYC).", "r²SCAN+rVV10 potentials and edges of a bulk crystal in our DFT code, 2 runs (2 to 8 atoms): 4 to 11 s each on 16 vCPUs (AMD EPYC, Intel Xeon).", "HSE06 band edges of a bulk crystal in our DFT code (8 atoms): 24 s on 16 vCPUs (AMD EPYC).", "HSE06 band edges of a bulk crystal in our DFT code (2 atoms): 7 s on 16 vCPUs (AMD EPYC).", "r²SCAN+rVV10 relaxation of a slab in our DFT code, 3 runs (96 to 216 atoms): 77 to 1,373 s each on 16 vCPUs (AMD EPYC, Intel Xeon).", "r²SCAN+rVV10 single point of a slab in our DFT code (216 atoms): 401 s on 60 vCPUs (Intel Xeon).", "r²SCAN+rVV10 single point of a slab in our DFT code, 2 runs (96 to 120 atoms): 103 to 168 s each on 16 vCPUs (AMD EPYC, Intel Xeon)."]}